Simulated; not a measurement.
{"formula": "Ba5GaAt5", "space_group": "C2/m", "property": "relaxed structure and formation energy", "method": {"name": "r²SCAN+rVV10", "program": "our DFT code", "known_error": "On compounds with a large volume per atom in our tests, it missed measured formation enthalpies by 0.06 eV per atom and volumes by 1.7% on average."}, "notes": ["A learned potential took the relaxation's first steps, and DFT finished it. No distortion of lower symmetry was looked for, except any that an order of spins or orbitals brings, so the crystal may be unstable against one.", "The values with spin–orbit coupling rest on a further run, with no atom moved. All the others leave it out. In our tests on six compounds, our DFT code and VASP differed by 0.01 eV per atom on average in the coupling's effect on the formation energy.", "The hull is built from a list of measured and predicted phases of these elements, in the same method. Most of those were relaxed by a learned potential and then loosely by DFT, which in a few left the potential's cell as it was.", "A label such as Ba1 counts that element's sites, in the structure's order.", "Our list of phases has no other structure of this formula, so none was compared.", "Nearly all the compounds of At from which the hull is built are copies of like elements' compounds, so a missing competing phase is likelier than usual.", "Spin–orbit coupling, left out unless a result names it, is strong in At. In our r²SCAN tests it raised four astatides' formation energies by 0.2 eV per At atom, lowered KAtF₄'s by as much, and narrowed the astatides' gaps by up to 0.9 eV.", "Astatine has no stable isotope, so this crystal is radioactive."], "caution": "Some of these results are doubtful; see the notes after them.", "structure": {"cell": {"a": 16.187, "b": 7.071, "c": 10.14, "beta": 109.38}, "sites": [["Ba", "2a", 0, 0, 0], ["Ba", "4i", 0.3504, 0, 0.1489], ["Ba", "4i", 0.3511, 0, 0.6937], ["Ga", "2b", 0, 0.5, 0], ["At", "2d", 0, 0.5, 0.5], ["At", "4i", 0.1636, 0, 0.817], ["At", "4i", 0.1858, 0, 0.3375]], "relaxed_in": "r²SCAN+rVV10", "before_relaxation": {"source": "a guess, made by putting other elements into another crystal's structure, with its cell estimated from like compounds, by learned potentials and a fit to DFT's volumes", "space_group": "C2/m", "cell": {"a": 16.555, "b": 7.061, "c": 10.167, "beta": 108.84}, "sites": [["Ba", "2a", 0, 0, 0], ["Ba", "4i", 0.3509, 0, 0.1443], ["Ba", "4i", 0.3564, 0, 0.6971], ["Ga", "2b", 0, 0.5, 0], ["At", "2d", 0, 0.5, 0.5], ["At", "4i", 0.1672, 0, 0.8144], ["At", "4i", 0.187, 0, 0.3338]]}}, "values": {"formation_energy_eV_per_atom": -1.352, "energy_above_hull_meV_per_atom": 21, "band_gap_eV": 0.0, "states_at_fermi_level_per_eV_per_atom": 0.12, "unenhanced_sommerfeld_coefficient_mJ_per_K2_per_mol_of_atoms": 0.27, "density_g_per_cm3": 5.48, "volume_Å3_per_atom": 49.77, "magnetic_order": "none", "formation_energy_with_spin_orbit_eV_per_atom": -1.252, "band_gap_with_spin_orbit_eV": 0.0, "states_at_fermi_level_with_spin_orbit_per_eV_per_atom": 0.12, "dimensions_of_bonding": 3, "is_polar": false, "nearest_neighbours_Å": {"Ba–Ga": 3.24, "Ba–At": 3.57}, "neighbours": {"Ba1": "2 Ga at 3.54 Å and 4 At (2 at 3.70 and 2 at 3.73 Å)", "Ba2 and Ba3": "1 Ga at 3.24 to 3.25 Å and 5 At at 3.57 to 3.76 Å", "Ga": "6 Ba (2 at 3.24, 2 at 3.25 and 2 at 3.54 Å) [octahedron]", "At1": "4 Ba at 3.58 Å", "At2": "5 Ba (2 at 3.57, 1 at 3.65 and 2 at 3.70 Å)", "At3": "5 Ba at 3.58 to 3.76 Å"}, "lowest_mixture_of_other_formulas": [{"formula": "Ba6GaAt5", "space_group": "C2/m", "share_of_atoms": 0.694, "formation_energy_eV_per_atom": -1.273, "structure_is_by_analogy": true}, {"formula": "BaAt2", "space_group": "Pnma", "share_of_atoms": 0.223, "formation_energy_eV_per_atom": -1.819, "structure_is_by_analogy": true}, {"formula": "Ba2Ga2At", "space_group": "P6_3/mmc", "share_of_atoms": 0.083, "formation_energy_eV_per_atom": -1.001, "structure_is_by_analogy": true}], "energy_above_that_mixture_meV_per_atom": 21}, "notes_on_the_results": {"notes": ["The states at the Fermi level are averaged over about 0.1 eV. Its bands overlap so little that this average may be what gives it most of them, so they and the Sommerfeld coefficient are only rough.", "The formation energy is relative to bcc Ba, α-Ga and solid At₂ (a calculated form, as the solid has never been made).", "The relaxed crystal is itself among the listed phases, one built by analogy with a form of Ba₅GaI₅.", "No moments survive from a start with parallel spins.", "Any gap is under 0.05 eV, as the valence and conduction bands touch or nearly do.", "With spin–orbit coupling it has no gap, as the valence and conduction bands touch. Without it there is none, as they touch.", "Its bands, in r²SCAN+rVV10, touch or overlap only slightly, and that functional can close a real gap."]}, "run_times": {"relaxation_and_ground_state": ["The learned potential PET-MAD, first guess at the structure, which DFT may not use (11 atoms): 16 s on 4 vCPUs (Intel Xeon).", "Our DFT code, r²SCAN+rVV10 single point (11 atoms, 24 k-points, spin-polarised): 2.6 min on 4 vCPUs (Intel Xeon).", "Our DFT code, r²SCAN+rVV10 single point, 2 runs (11 atoms, 60 k-points, light settings): 22 s and 48 s (spin-polarised) on 16 vCPUs (Intel Xeon).", "Our DFT code, r²SCAN+rVV10 relaxation, 3 runs (11 atoms): from 2.4 min (200 k-points, 2 steps) to 7.1 min (36 k-points, 25 steps) on 16 vCPUs (Intel Xeon), summing to 12 min.", "Our DFT code, r²SCAN+rVV10 single point with band energies, 3 runs (11 atoms, 100 k-points): from 51 s (bands at 22 k-points) to 1.7 min (bands at 142 k-points) on 16 vCPUs (Intel Xeon), summing to 3.8 min.", "Our DFT code, r²SCAN+rVV10 single point with density of states (11 atoms, 36 k-points, 288-point k-mesh for the density of states): 73 s on 16 vCPUs (Intel Xeon).", "Our DFT code, r²SCAN+rVV10+SOC single point with density of states (11 atoms, 36 k-points, 288-point k-mesh for the density of states): 11 min on 16 vCPUs (Intel Xeon).", "Our DFT code, r²SCAN+rVV10+SOC single point with band energies (11 atoms, 36 k-points, bands at 12 k-points): 3.9 min on 16 vCPUs (Intel Xeon).", "Together these used 9.1 vCPU-hours."]}}